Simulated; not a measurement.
{"material": "P-3m1 ZrS₂(0001) on Pnma SrIn₂O₄(100)", "family": "junctions of semiconductors and insulators", "design": {"substrate": "SrIn2O4", "film": "ZrS2", "fit": 1}, "method": "One abrupt interface between two stoichiometric slabs in vacuum, at 0 K, with the film strained to the substrate. Indices are on the axes of each space group's standard setting. Each crystal was relaxed beforehand in r²SCAN+rVV10 in VASP. The learned potential PET-MAD ranked its faces and endings, and with D3 chose the arrangement, and but for magnetic metals and some other magnets set the film's thinning and inner displacements and each slab's far face, which DFT holds as they are. r²SCAN+rVV10 in our DFT code (PAW, 480 eV, dipole correction) relaxed up to 6 Å on each side of the interface, and the same atoms of each slab alone, for up to three pairs of endings. The values are those of the pair with the highest work of separation less the cost of its two cuts, which is the potential's less what the bare slabs gain in DFT. Band edges are those of the unstrained bulk crystals in HSE06, plus any spin–orbit shift from r²SCAN in VASP, lined up by the atoms' potentials in each slab's middle, and followed to the interface along any field there.", "check_against_measurements": {"summary": "The valence offsets were compared with published measurements on 103 pairs, whatever face was measured, and the conduction offsets on 40, many of them derived from measured gaps. They were 0.91 and 0.93 eV off (root mean square). Half of the valence offsets were within 0.38 eV, but 19 missed by over 1 eV, and the worst by 3.9 eV. Sorted afterwards, those with a face that is said to be made neutral by a partly filled plane, or with a warning of a field, did no better than predicting no change, and those with a gap of over 6 eV were about 1.2 eV off. The work and the dipole are unchecked. About a fifth of the library was added after this comparison: most of its magnets, ordered alloys and semimetals, every crystal of over 24 atoms, and those with Pr, Nd or a noble gas.", "properties": {"valence offset": {"bar": "missed, with a mean error in a change of 0.92 eV, against a bar of 0.35 and 1.76 for predicting no change", "least_change_taken_as_resolved": "0.95 eV"}, "conduction offset": {"bar": "missed, with a mean error in a change of 0.70 eV, against a bar of 0.35 and 1.42 for predicting no change", "least_change_taken_as_resolved": "0.95 eV"}}}, "warnings": ["Only those faces of SrIn₂O₄ that have small cells were tried, so it may have one of lower energy.", "Nothing tests how far the two crystals would react in time, or whether this interface could be grown. Other faces, endings or oxygen contents can give very different values."], "caution": "Some of these results are doubtful; see the notes after them.", "substrate": {"formula": "SrIn2O4", "space_group": "Pnma", "lattice_lengths_A": [9.829, 3.275, 11.516], "face": "(100)", "cells_in_the_ending": 1, "outer_planes_before_relaxing": "O, Sr₂ at 0.4 Å, O at 0.8 Å, O at 1.7 Å", "on_the_relaxed_bare_face": "each element's outermost atom lies at a depth of 0.0 Å for O, 0.2 Å for Sr and 1.9 Å for In", "hse06_gap_eV": 3.49, "r2scan_rvv10_gap_without_spin_orbit_coupling_eV": 2.58, "spin_orbit_coupling_included": true, "bare_ionisation_energy_eV": 5.09, "bare_electron_affinity_eV": 1.6}, "film": {"formula": "ZrS2", "space_group": "P-3m1", "lattice_lengths_A": [3.678, 3.678, 5.856], "face": "(0001)", "cells_in_the_ending": 1, "outer_planes_before_relaxing": "S, Zr at 1.4 Å, S at 2.9 Å", "on_the_relaxed_bare_face": "each element's outermost atom lies at a depth of 0.0 Å for S and 1.4 Å for Zr", "note": "The lattice lengths are the unstrained crystal's, and the bare levels the strained film's.", "hse06_gap_eV": 1.67, "r2scan_rvv10_gap_without_spin_orbit_coupling_eV": 1.17, "spin_orbit_coupling_included": true, "bare_ionisation_energy_eV": 6.97, "bare_electron_affinity_eV": 5.3}, "fit": "6 cells of ZrS₂(0001) on 2 of SrIn₂O₄(100), with [1-100] along [010], in 75.4 Å² and 184 atoms; the film is strained by +4.4% and +2.8% in the plane and −1.9% along its normal", "values": {"valence_offset_eV": 0.76, "conduction_offset_eV": -1.06, "work_of_separation_J_per_m2": 0.95, "shortest_distance_across_A": 1.88, "interface_dipole_eV": 2.63, "alignment": "straddling (type I), with the lower conduction edge in ZrS₂ and the higher valence edge in ZrS₂"}, "standard_errors": {}, "definitions": {"valence_offset_eV": "The film's valence edge less the substrate's.", "conduction_offset_eV": "The film's conduction edge less the substrate's.", "work_of_separation_J_per_m2": "The energy to part the interface into two relaxed slabs, with the film still strained.", "shortest_distance_across_A": "The shortest distance between an atom of the substrate and one of the film.", "interface_dipole_eV": "How far joining raises the film's levels against the substrate's, from where a common vacuum level puts them."}, "search": ["the learned potential PET-MAD, with D3's dispersion, relaxed 30 placings of 3 pairs of endings, and has a work of separation of 0.95 J/m² for this one", "SrIn₂O₄ ends, before relaxing and in one cell of its face, in O, Sr₂ at 0.4 Å, O at 0.8 Å, O at 1.7 Å", "ZrS₂ ends, before relaxing and in one cell of its face, in S, Zr at 1.4 Å, S at 2.9 Å"], "other_endings": ["in the same DFT with SrIn₂O₄ ending in O, In₂O at 0.4 Å, O at 1.0 Å, O at 1.4 Å, which ranks 0.19 J/m² behind: valence offset +0.58 eV, conduction offset −1.24 eV, dipole +0.20 eV and work of separation 0.75 J/m², with a bare ionisation energy of 7.34 eV for SrIn₂O₄ and Zr–O nearest across (its joined cell's furthest atom, of Zr, moved 1.33 Å; less sure, for a rearranged joined cell)", "in the same DFT with SrIn₂O₄ ending in Sr, O at 0.4 Å, O at 1.2 Å, In₂O at 1.6 Å (the cut goes through a plane of Sr₂, and leaves it partly filled, with Sr), which ranks 0.42 J/m² behind: valence offset −0.63 eV, conduction offset −2.45 eV, dipole +0.87 eV and work of separation 0.39 J/m², with a bare ionisation energy of 5.46 eV for SrIn₂O₄ and S–O nearest across (its joined cell's furthest atom, of O, moved 0.27 Å)"], "bonding": "shortest distance across 1.88 Å (Zr–O, the film's atom first); contacts within 1.17 times their covalent radii and 0.7 Å of both atoms' shortest: Zr–O 1.3 per nm² at 1.88 Å, S–Sr 10.6 per nm² at 2.88–3.50 Å", "structure": {"cell_A": [[6.55, 0.0, 0.0], [0.0, 11.516, 0.0], [0.0, 0.0, 56.0]], "symbols": "O In O In O O In O In O O Sr Sr O O In O In O O In O In O O Sr Sr O O In O In O O In O In O O Sr Sr O O In O In O O In O In O O Sr Sr O O In O In O O In O In O O Sr Sr O O In O In O O In O In O O Sr Sr O O In O In O O In O In O O Sr Sr O O In O In O O In O In O O Sr Sr O S Zr S S Zr S S Zr S S Zr S S Zr S S Zr S S Zr S S Zr S S Zr S S Zr S S Zr S S Zr S S Zr S S Zr S S Zr S S Zr S S Zr S S Zr S S Zr S S Zr S S Zr S S Zr S S Zr S S Zr S", "substrate_atoms": 112, "positions_from_the_learned_potential_A": [[0.82, 0.14, 7.56], [2.46, 10.4, 8.02], [2.46, 6.46, 7.9], [2.46, 4.5, 8.32], [0.82, 9.11, 8.58], [2.46, 2.59, 8.96], [0.82, 7.12, 9.23], [0.82, 4.9, 9.64], [0.82, 1.24, 9.44], [2.46, 11.38, 9.99], [2.46, 7.65, 10.7], [0.82, 9.75, 11.12], [2.46, 3.98, 11.36], [0.82, 1.95, 11.59], [0.82, 5.51, 12.47], [2.46, 6.98, 12.82], [2.46, 10.66, 12.83], [2.46, 1.28, 12.93], [0.82, 8.26, 13.4], [2.46, 3.25, 13.84], [0.82, 10.24, 14.31], [0.82, 0.86, 14.41], [0.82, 4.53, 14.42], [2.46, 6.0, 14.81], [2.46, 9.59, 15.65], [0.82, 7.52, 16.02], [2.46, 1.76, 16.13], [0.82, 3.83, 16.5], [0.82, 0.24, 17.34], [2.46, 10.29, 17.74], [2.46, 6.62, 17.74], [2.46, 4.48, 17.85], [0.82, 9.01, 18.31], [2.46, 2.5, 18.75], [0.82, 7.04, 19.22], [0.82, 4.9, 19.33], [0.82, 1.22, 19.33], [2.46, 11.28, 19.73], [2.46, 7.68, 20.57], [0.82, 9.77, 20.94], [2.45, 3.99, 21.06], [0.82, 1.91, 21.41], [0.82, 5.54, 22.25], [2.45, 7.0, 22.66], [2.45, 10.7, 22.63], [2.44, 1.29, 22.81], [0.82, 8.28, 23.13], [2.36, 3.3, 23.66], [0.83, 10.22, 24.13], [0.83, 0.86, 24.33], [0.81, 4.63, 24.24], [2.41, 6.07, 24.73], [2.46, 9.46, 25.33], [0.84, 7.71, 25.89], [2.44, 1.96, 26.01], [0.71, 3.66, 26.73], [4.09, 0.14, 7.56], [5.73, 10.4, 8.02], [5.73, 6.46, 7.9], [5.73, 4.5, 8.32], [4.09, 9.11, 8.58], [5.73, 2.59, 8.96], [4.1, 7.12, 9.23], [4.09, 4.9, 9.64], [4.09, 1.24, 9.44], [5.73, 11.38, 9.99], [5.73, 7.65, 10.7], [4.09, 9.75, 11.12], [5.73, 3.98, 11.36], [4.09, 1.95, 11.59], [4.09, 5.51, 12.47], [5.73, 6.98, 12.82], [5.73, 10.66, 12.83], [5.73, 1.28, 12.93], [4.09, 8.26, 13.4], [5.73, 3.25, 13.84], [4.09, 10.24, 14.31], [4.09, 0.86, 14.41], [4.09, 4.53, 14.42], [5.73, 6.0, 14.81], [5.73, 9.59, 15.65], [4.09, 7.52, 16.02], [5.73, 1.76, 16.13], [4.09, 3.83, 16.5], [4.09, 0.24, 17.34], [5.73, 10.29, 17.74], [5.73, 6.62, 17.74], [5.73, 4.48, 17.85], [4.09, 9.01, 18.31], [5.73, 2.5, 18.75], [4.09, 7.04, 19.22], [4.09, 4.9, 19.33], [4.09, 1.22, 19.33], [5.73, 11.28, 19.73], [5.73, 7.68, 20.57], [4.09, 9.76, 20.94], [5.73, 4.01, 21.06], [4.09, 1.93, 21.44], [4.08, 5.5, 22.32], [5.74, 7.0, 22.65], [5.72, 10.7, 22.63], [5.74, 1.28, 22.75], [4.09, 8.25, 23.15], [5.81, 3.29, 23.61], [4.08, 10.23, 24.13], [4.06, 0.86, 24.32], [4.09, 4.53, 24.28], [5.78, 6.07, 24.69], [5.73, 9.46, 25.31], [4.14, 7.61, 25.77], [5.7, 1.91, 25.82], [4.1, 3.54, 26.03], [1.76, 1.68, 48.44], [0.68, 11.27, 47.06], [2.87, 11.27, 45.68], [1.78, 1.68, 42.75], [0.7, 11.27, 41.37], [2.88, 11.27, 39.98], [1.78, 1.68, 37.01], [0.7, 11.27, 35.62], [2.88, 11.27, 34.24], [1.86, 1.64, 31.43], [0.83, 11.37, 30.14], [2.94, 11.42, 28.59], [1.76, 5.52, 48.44], [0.68, 3.59, 47.06], [2.87, 3.6, 45.68], [1.78, 5.52, 42.75], [0.7, 3.6, 41.37], [2.88, 3.59, 39.98], [1.78, 5.52, 37.01], [0.7, 3.6, 35.62], [2.88, 3.59, 34.24], [1.63, 5.47, 30.89], [0.59, 3.87, 28.62], [3.08, 3.53, 28.57], [5.04, 3.6, 48.44], [3.95, 1.67, 47.06], [6.14, 1.68, 45.68], [5.06, 3.6, 42.75], [3.97, 1.68, 41.37], [6.16, 1.68, 39.98], [5.06, 3.6, 37.01], [3.97, 1.68, 35.62], [6.16, 1.68, 34.24], [5.29, 3.81, 30.98], [3.97, 1.78, 30.21], [6.14, 1.51, 28.62], [1.76, 9.35, 48.44], [0.68, 7.43, 47.06], [2.87, 7.44, 45.68], [1.78, 9.35, 42.75], [0.7, 7.44, 41.37], [2.88, 7.43, 39.98], [1.78, 9.35, 37.01], [0.7, 7.44, 35.62], [2.88, 7.43, 34.24], [1.86, 9.36, 31.34], [0.66, 7.57, 29.98], [2.8, 7.62, 28.46], [5.04, 7.43, 48.44], [3.95, 5.51, 47.06], [6.14, 5.52, 45.68], [5.06, 7.44, 42.75], [3.97, 5.52, 41.37], [6.16, 5.51, 39.98], [5.06, 7.44, 37.01], [3.97, 5.52, 35.62], [6.16, 5.51, 34.24], [5.0, 7.51, 31.26], [3.91, 5.56, 29.89], [5.9, 6.07, 28.19], [5.04, 11.27, 48.44], [3.95, 9.35, 47.06], [6.14, 9.36, 45.68], [5.06, 11.27, 42.75], [3.97, 9.35, 41.37], [6.16, 9.35, 39.98], [5.06, 11.27, 37.01], [3.97, 9.35, 35.62], [6.16, 9.35, 34.24], [5.11, 11.28, 31.4], [4.06, 9.49, 29.93], [6.18, 9.5, 28.56]], "relaxed_positions_A": [[0.82, 0.14, 7.56], [2.46, 10.4, 8.02], [2.46, 6.46, 7.9], [2.46, 4.5, 8.32], [0.82, 9.11, 8.58], [2.46, 2.59, 8.96], [0.82, 7.12, 9.23], [0.82, 4.9, 9.64], [0.82, 1.24, 9.44], [2.46, 11.38, 9.99], [2.46, 7.65, 10.7], [0.82, 9.75, 11.12], [2.46, 3.98, 11.36], [0.82, 1.95, 11.59], [0.82, 5.51, 12.47], [2.46, 6.98, 12.82], [2.46, 10.66, 12.83], [2.46, 1.28, 12.93], [0.82, 8.26, 13.4], [2.46, 3.25, 13.84], [0.82, 10.24, 14.31], [0.82, 0.86, 14.41], [0.82, 4.53, 14.42], [2.46, 6.0, 14.81], [2.46, 9.59, 15.65], [0.82, 7.52, 16.02], [2.46, 1.76, 16.13], [0.82, 3.83, 16.5], [0.82, 0.24, 17.34], [2.46, 10.29, 17.74], [2.46, 6.62, 17.74], [2.46, 4.48, 17.85], [0.82, 9.01, 18.31], [2.46, 2.5, 18.75], [0.82, 7.04, 19.22], [0.82, 4.9, 19.33], [0.82, 1.22, 19.33], [2.46, 11.28, 19.73], [2.46, 7.68, 20.57], [0.82, 9.76, 20.93], [2.45, 3.99, 21.05], [0.82, 1.91, 21.41], [0.83, 5.53, 22.25], [2.46, 7.0, 22.65], [2.46, 10.69, 22.63], [2.45, 1.28, 22.79], [0.82, 8.26, 23.14], [2.37, 3.28, 23.67], [0.83, 10.21, 24.12], [0.84, 0.85, 24.31], [0.81, 4.62, 24.22], [2.42, 6.05, 24.74], [2.47, 9.45, 25.34], [0.85, 7.69, 25.86], [2.45, 1.92, 25.98], [0.71, 3.66, 26.74], [4.09, 0.14, 7.56], [5.73, 10.4, 8.02], [5.73, 6.46, 7.9], [5.73, 4.5, 8.32], [4.09, 9.11, 8.58], [5.73, 2.59, 8.96], [4.1, 7.12, 9.23], [4.09, 4.9, 9.64], [4.09, 1.24, 9.44], [5.73, 11.38, 9.99], [5.73, 7.65, 10.7], [4.09, 9.75, 11.12], [5.73, 3.98, 11.36], [4.09, 1.95, 11.59], [4.09, 5.51, 12.47], [5.73, 6.98, 12.82], [5.73, 10.66, 12.83], [5.73, 1.28, 12.93], [4.09, 8.26, 13.4], [5.73, 3.25, 13.84], [4.09, 10.24, 14.31], [4.09, 0.86, 14.41], [4.09, 4.53, 14.42], [5.73, 6.0, 14.81], [5.73, 9.59, 15.65], [4.09, 7.52, 16.02], [5.73, 1.76, 16.13], [4.09, 3.83, 16.5], [4.09, 0.24, 17.34], [5.73, 10.29, 17.74], [5.73, 6.62, 17.74], [5.73, 4.48, 17.85], [4.09, 9.01, 18.31], [5.73, 2.5, 18.75], [4.09, 7.04, 19.22], [4.09, 4.9, 19.33], [4.09, 1.22, 19.33], [5.73, 11.28, 19.73], [5.73, 7.68, 20.57], [4.09, 9.76, 20.93], [5.73, 4.0, 21.05], [4.09, 1.94, 21.44], [4.09, 5.49, 22.32], [5.74, 7.0, 22.64], [5.73, 10.69, 22.63], [5.74, 1.28, 22.73], [4.1, 8.24, 23.16], [5.8, 3.28, 23.61], [4.09, 10.22, 24.12], [4.07, 0.85, 24.31], [4.09, 4.52, 24.28], [5.78, 6.05, 24.7], [5.74, 9.46, 25.32], [4.14, 7.6, 25.76], [5.71, 1.89, 25.79], [4.11, 3.5, 26.04], [1.77, 1.73, 48.51], [0.69, 11.33, 47.13], [2.88, 11.33, 45.76], [1.79, 1.74, 42.82], [0.71, 11.33, 41.44], [2.89, 11.33, 40.06], [1.79, 1.74, 37.08], [0.71, 11.33, 35.7], [2.89, 11.33, 34.31], [1.85, 1.68, 31.43], [0.81, 11.39, 30.15], [2.91, 11.44, 28.6], [1.77, 5.57, 48.51], [0.69, 3.65, 47.13], [2.88, 3.66, 45.76], [1.79, 5.57, 42.82], [0.71, 3.65, 41.44], [2.89, 3.65, 40.06], [1.79, 5.57, 37.08], [0.71, 3.65, 35.7], [2.89, 3.65, 34.31], [1.65, 5.54, 30.99], [0.58, 3.87, 28.6], [3.09, 3.61, 28.57], [5.04, 3.65, 48.51], [3.96, 1.73, 47.13], [6.15, 1.74, 45.76], [5.06, 3.65, 42.82], [3.98, 1.74, 41.44], [6.17, 1.73, 40.06], [5.06, 3.65, 37.08], [3.98, 1.74, 35.7], [6.17, 1.73, 34.31], [5.28, 3.82, 31.02], [3.96, 1.83, 30.2], [6.11, 1.52, 28.62], [1.77, 9.41, 48.51], [0.69, 7.49, 47.13], [2.88, 7.49, 45.76], [1.79, 9.41, 42.82], [0.71, 7.49, 41.44], [2.89, 7.49, 40.06], [1.79, 9.41, 37.08], [0.71, 7.49, 35.7], [2.89, 7.49, 34.31], [1.85, 9.4, 31.36], [0.66, 7.58, 30.0], [2.81, 7.63, 28.49], [5.04, 7.49, 48.51], [3.96, 5.57, 47.13], [6.15, 5.58, 45.76], [5.06, 7.49, 42.82], [3.98, 5.57, 41.44], [6.17, 5.57, 40.06], [5.06, 7.49, 37.08], [3.98, 5.57, 35.7], [6.17, 5.57, 34.31], [5.01, 7.54, 31.3], [3.9, 5.59, 29.93], [5.91, 6.1, 28.23], [5.04, 11.33, 48.51], [3.96, 9.41, 47.13], [6.15, 9.41, 45.76], [5.06, 11.33, 42.82], [3.98, 9.41, 41.44], [6.17, 9.41, 40.06], [5.06, 11.33, 37.08], [3.98, 9.41, 35.7], [6.17, 9.41, 34.31], [5.08, 11.32, 31.42], [4.05, 9.51, 29.95], [6.17, 9.53, 28.59]], "largest_force_eV_per_A": 0.051}, "notes_on_the_results": {"warnings": ["Alone, the slab of SrIn₂O₄ has states deep in its gap, as a face that isn't fully reconstructed does. Its bare levels, the dipole and the work may therefore be far from a real surface's, and so may the line-up where the crystals hardly bond.", "In the slab of ZrS₂, the elements' potentials have shifted from the bulk's by amounts that differ by 0.33 eV, and their mean places its edges.", "The joined cell has rearranged, moving an atom of Zr in ZrS₂ by 1.4 Å, and another search could end elsewhere."]}, "run_times": ["structure search with the learned potential PET-MAD and D3 (184 atoms): 302 s on 16 vCPUs (AMD EPYC).", "r²SCAN+rVV10 potentials and edges of a bulk crystal in our DFT code, 2 runs (3 to 28 atoms): 10 to 11 s each on 16 vCPUs (AMD EPYC, Intel Xeon).", "HSE06 band edges of a bulk crystal in our DFT code (28 atoms): 8 s on 60 vCPUs (AMD EPYC).", "HSE06 band edges of a bulk crystal in our DFT code (3 atoms): 8 s on 16 vCPUs (AMD EPYC).", "r²SCAN+rVV10 relaxation of a slab in our DFT code, 7 runs (72 to 184 atoms): 42 to 1,243 s each on 16 vCPUs (AMD EPYC, Intel Xeon).", "r²SCAN+rVV10 single point of a slab in our DFT code, 7 runs (72 to 184 atoms): 12 to 305 s each on 16 vCPUs (AMD EPYC, Intel Xeon)."]}